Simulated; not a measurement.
{"title": "Diffusion of Na through MoSi₂, as an interstitial", "series": ["Guests in MoSi₂, between the sites", "Na in silicides, between the sites"], "method": "Plane-wave PAW DFT in our DFT code, in a neutral periodic cell of the ideal crystal, of fixed size, at 0 K, with no zero-point energy or spin–orbit coupling. The learned potential PET-OMat-S 1.0 proposed starting structures, and gives none of the values. r²SCAN relaxed them with quicker settings: a 2×2×2 k-mesh, a smearing of 0.2 eV, coarser grids, larger cores for a host's late metals, and plane waves that fade out around 390 eV. r²SCAN's energies are single points at those structures, on a 5×5×5 mesh (interpolated from a coarser one) with that cutoff at 450 eV and a search for lower electronic and magnetic states, and are extrapolated from a smearing of 0.1 eV to none. PBEsol, RPBE and optB86b-vdW gave single points on the coarse mesh, with spin only where r²SCAN has moments and with those structures stretched to each one's own lattice, and take r²SCAN's correction for the mesh.", "search": "The potential found 5 forms and tried 47 paths between them. r²SCAN then made 9 relaxations, screened the saddles that could matter by single points, and made 4 climbing-image elastic bands, from bent starts. No saddle's vibrations were calculated. The search lets the guest push out a host atom that stays near, but adds no other defect to the ideal crystal. This is diffusion through the perfect lattice, while in a real film grain boundaries are often much faster.", "definitions": "The migration barrier is the highest saddle of the lowest path found on which the guest can travel without end, over the defect's lowest form. The highest saddle over the guest's own element is the solution energy plus the barrier. The guest comes from body-centred cubic Na. A relaxation volume is by how much the defect would swell the crystal at a fixed shape (which the bulk modulus also assumes), and directions are on the conventional cell's three axes.", "known_errors": "Interstitials' barriers in compounds haven't been checked against measurements. In tests, a final mesh 1.6 times as dense moved 9 barriers by 0.01 eV on average (0.4% of their size, and 0.03 eV at most), and 21 vacancies' formation energies by 0.03 eV on average (1.4% of their size, and 0.13 eV at most). Cells of twice the size moved 14 barriers by 0.09 eV on average (3.0% of their size, and 0.39 eV at most), and 12 vacancies' formation energies by 0.07 eV on average (2.3% of their size, and 0.29 eV at most). VASP in our DFT code's place moved 7 barriers by 0.01 eV on average (0.3% of their size, and 0.02 eV at most), and 4 vacancies' formation energies by 0.01 eV on average (0.3% of their size, and 0.02 eV at most). The search can miss a lower path or form. Of 53 routes that a test searched again, twice as hard and with other potentials, 4 ended with a saddle or a resting form over 0.1 eV lower, and 2 with one that much higher, by up to 23% of the barrier. ", "host": {"name": "MoSi₂", "structure": "tetragonal MoSi₂ type", "space_group": "I4/mmm (139)", "r²SCAN lattice constants, Å": [3.202, 3.202, 7.819], "r²SCAN bulk modulus, GPa": 219, "supercell": "192 sites, at least 15.01 Å from their images", "formation energy, eV per atom": {"r²SCAN": -0.47, "PBEsol": -0.6, "RPBE": -0.46, "optB86b-vdW": -0.46}, "r²SCAN mean Bader charges, e": {"Mo": 0.15, "Si": -0.08}, "r²SCAN chemical potentials, in eV from the pure elements'": {"Mo-rich": {"Mo": 0.0, "Si": -0.71}, "Si-rich": {"Mo": -1.41, "Si": 0.0}}}, "values": {"migration barrier, eV": {"r²SCAN": 2.03, "PBEsol": 2.14, "RPBE": 1.92, "optB86b-vdW": 1.99}, "solution energy, eV": {"r²SCAN": 7.44, "PBEsol": 7.63, "RPBE": 7.42, "optB86b-vdW": 7.14}, "highest saddle over the guest's own element, eV": {"r²SCAN": 9.47, "PBEsol": 9.77, "RPBE": 9.34, "optB86b-vdW": 9.13}, "directions": "That barrier is for travel within the (0 0 1) plane or any equivalent.", "migration barrier in all three dimensions, eV": {"r²SCAN": 3.17, "PBEsol": 3.12, "RPBE": 2.99, "optB86b-vdW": 3.04}, "agreement": "r²SCAN, PBEsol, RPBE and optB86b-vdW put the migration barrier from 1.92 to 2.14 eV, a spread of 11% of r²SCAN's value."}, "rates": {"about": "Each is log₁₀ of a rate in s⁻¹, as ν exp(−E/kT) with that functional's energy. ν is 6 THz, the frequency in a sine-shaped well of the limiting hop's r²SCAN height, length and mass. That leaves out the entropy and the number of equivalent hops, which can add two or more decades, and an error of 0.1 eV is 0.75 decades at 400 °C.", "one interstitial's passages over the highest saddle": {"100 °C": {"r²SCAN": -14.7, "PBEsol": -16.1, "RPBE": -13.2, "optB86b-vdW": -14.1}, "400 °C": {"r²SCAN": -2.4, "PBEsol": -3.2, "RPBE": -1.6, "optB86b-vdW": -2.1}, "800 °C": {"r²SCAN": 3.2, "PBEsol": 2.7, "RPBE": 3.7, "optB86b-vdW": 3.4}}}, "the lowest form, in r²SCAN": {"form": "The guest is on a site of Si, 0.53 Å from its centre. An atom of Si (2.2 Å from the guest) lies off the sites, 2.17 Å from an atom of Si.", "guest's nearest atoms' distances, Å": {"Si": [2.24, 2.49, 2.5, 2.59, 2.69], "Mo": [2.49, 2.49, 2.77]}, "guest's moment, μB": 0.0, "relaxation volume, Å³": 23.5, "atoms around the guest (x y z from it, Å)": "Si 2.14 0.00 0.66; Mo -1.18 1.71 -1.37; Mo -1.18 -1.71 -1.37; Si -1.16 1.70 1.42; Si -1.16 -1.70 1.42; Si 0.50 0.00 -2.54; Si -2.69 0.00 0.00; Mo 0.57 0.00 2.71; Mo 2.17 1.64 -1.27; Mo 2.17 -1.64 -1.27; Si 0.45 3.20 -0.03; Si 0.45 -3.20 -0.03; Si 2.07 2.03 1.41; Si 2.07 -2.03 1.41"}, "the highest saddle, in r²SCAN": {"on a hop in which": "the guest moves 2.18 Å, an atom of Si moves 1.69 Å and an atom of Si moves 1.69 Å", "guest's nearest atoms' distances, Å": {"Si": [2.31, 2.31, 2.65, 2.65, 2.74, 2.74], "Mo": [2.48, 2.49]}, "guest's moment, μB": 0.0, "relaxation volume, Å³": 30.0, "atoms around the guest (x y z from it, Å)": "Si -0.88 2.13 -0.19; Si 0.88 -2.13 0.19; Mo -0.93 0.95 2.10; Mo 0.94 -0.95 -2.10; Si -2.44 -0.74 0.70; Si 2.45 0.74 -0.70; Si 1.11 2.39 0.76; Si -1.10 -2.39 -0.76; Mo -0.83 -2.43 1.96; Mo 0.83 2.43 -1.96; Mo -2.46 -0.83 -2.01; Mo 2.47 0.83 2.01; Si 0.77 -0.75 3.13; Si -0.77 0.75 -3.13"}, "path": {"about": "Energies here are r²SCAN's with the quicker settings, over form A, which is the lowest with the final ones. These hops can be repeated without end, and each round advances the guest by 1.6 Å along [0 1 0] on average.", "forms": {"A": {"energy, eV": 0.0, "form": "The guest is on a site of Si, 0.53 Å from its centre. An atom of Si (2.2 Å from the guest) lies off the sites, 2.17 Å from an atom of Si."}}, "hops": [{"from": "A", "to": "A", "in which": "the guest moves 2.18 Å, an atom of Si moves 1.69 Å and an atom of Si moves 1.69 Å", "top, eV": 2.03}]}, "run_times": ["r²SCAN relaxation of the perfect supercell, in our DFT code (192 atoms): 129 s on 16 vCPUs (AMD EPYC).", "r²SCAN single points at the full cutoff, on the fine mesh with a search for lower electronic states, and on the coarse mesh, in our DFT code, 5 runs (192 to 193 atoms): 592 to 927 s each on 32 vCPUs (AMD EPYC, Intel Xeon).", "single points in PBEsol, RPBE, optB86b-vdW, in our DFT code, 2 runs (192 to 193 atoms): 216 to 1,769 s each on 8 vCPUs (AMD EPYC, Intel Xeon).", "relaxations of a reference crystal or molecule in each functional, in our DFT code, 8 runs (1 to 8 atoms): 5 to 59 s each on 8 vCPUs (AMD EPYC).", "a search for forms and paths with the learned potential PET-OMat-S 1.0, which only proposes structures (193 atoms): 814 s on 8 vCPUs (AMD EPYC).", "a stretch of the search for the lowest path, which is many r²SCAN relaxations and elastic bands, in our DFT code, 2 runs (193 atoms): 1,073 to 2,830 s each on 16 vCPUs (AMD EPYC)."]}